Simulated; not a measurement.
{"series": "Adsorption of SiMe3Cl on bare oxides, beyond DFT", "what_changes": "the oxide", "about": "These values are gathered from the members' own records, and the series may have further members that aren't given here. A pair of members is compared in the methods that have both. The methods disagree on it if two put it in opposite orders, each by more than any stated margin, and it's otherwise too close to tell if one is within that margin. Signs are counted likewise. A percentage is null where the mean size is within the margin. Agreement between methods doesn't show that they're right.", "quantities": [{"quantity": "adsorption energy, in eV", "methods_and_checks": ["Plane-wave PAW DFT, with one adsorbate in a periodic slab's cell. A learned potential proposed the poses, r²SCAN+rVV10 relaxed the best, and the other functionals took its lowest structure, which they relaxed again on metals and left as it was elsewhere, so another form may be lower in them. Each value is for the lowest structure found in which the adsorbate stays whole, counted from the clean slab and the free adsorbate, and is negative for binding. A member that reacted in every start, or in effect in its lowest structure, is missing. Reactions weren't searched for and no barrier was calculated, so a member with no remark on a lower product may be only metastable too. Members can also differ in their cell, as each one's coverage shows, and unlike surfaces in their slab's thickness and in how fully they're ended. The methods beyond DFT are single points on r²SCAN+rVV10's structures. The RPA takes the whole slab and PBEsol's orbitals, and rSE adds renormalised single excitations. A CCSD(T)-corrected value is RPA+rSE's on the slab, or failing that r²SCAN+rVV10's, plus CCSD(T)'s difference from it on a capped cluster."], "members": [{"member": "bare α-Al₂O₃(0001)", "note": "0.7 per nm²; Cl bonded to the surface's Al at 2.36 Å; the search also met a lower product of a reaction, at -2.12 eV in r²SCAN+rVV10; in r²SCAN+rVV10 its class is unchecked against measurements; in RPA+rSE its class is unchecked against measurements", "RPA+rSE": -1.04, "RPA": -0.88, "r²SCAN+rVV10": -1.13, "rev-vdW-DF2": -1.01, "RPBE-D3": -1.07, "HSE06-D3": -1.31, "ωB97M-V": -1.15}, {"member": "bare α-quartz SiO₂(0001), closed by siloxane bridges", "note": "0.7 per nm²; no bond to the surface; in r²SCAN+rVV10 its class is unchecked against measurements; in CCSD(T) its class is unchecked against measurements", "CCSD(T)-corrected": -0.29, "RPA+rSE": -0.3, "RPA": -0.24, "r²SCAN+rVV10": -0.34, "rev-vdW-DF2": -0.32, "RPBE-D3": -0.38, "HSE06-D3": -0.45, "ωB97M-V": -0.38}, {"member": "bare anatase TiO₂(101)", "note": "0.9 per nm²; Cl bonded to the surface's Ti at 2.78 Å; the search also met a lower product of a reaction, at -1.34 eV in r²SCAN+rVV10; in r²SCAN+rVV10 its class is unchecked against measurements; in RPA+rSE its class is unchecked against measurements", "RPA+rSE": -0.83, "RPA": -0.58, "r²SCAN+rVV10": -0.75, "rev-vdW-DF2": -0.61, "RPBE-D3": -0.66, "HSE06-D3": -0.89, "ωB97M-V": -0.8}, {"member": "bare monoclinic ZrO₂(-111)", "note": "0.8 per nm²; Cl bonded to the surface's Zr at 2.99 Å; the search also met a lower product of a reaction, at -2.46 eV in r²SCAN+rVV10; in r²SCAN+rVV10 its class is unchecked against measurements; in RPA+rSE its class is unchecked against measurements", "RPA+rSE": -0.85, "RPA": -0.65, "r²SCAN+rVV10": -0.84, "rev-vdW-DF2": -0.69, "RPBE-D3": -0.64, "HSE06-D3": -1.0, "ωB97M-V": -0.91}, {"member": "bare monoclinic HfO₂(-111)", "note": "0.8 per nm²; Cl bonded to the surface's Hf at 2.95 Å; the search also met a lower product of a reaction, at -2.52 eV in r²SCAN+rVV10; in r²SCAN+rVV10 its class is unchecked against measurements; in RPA+rSE its class is unchecked against measurements", "RPA+rSE": -0.87, "RPA": -0.65, "r²SCAN+rVV10": -0.87, "rev-vdW-DF2": -0.68, "RPBE-D3": -0.63, "HSE06-D3": -1.0, "ωB97M-V": -0.92}], "agreement": {"margin": 0.05, "all methods": {"on_each_member's_sign": {"agree": 5, "disagree": 0}, "on_each_pair's_order": {"agree": 7, "disagree": 0, "too_close_to_tell": 3}}, "RPA against RPA+rSE": {"on_each_member's_sign": {"agree": 5, "disagree": 0}, "on_each_pair's_order": {"agree": 7, "disagree": 0, "too_close_to_tell": 3}, "mean_difference": 0.178, "mean_absolute_difference_as_percent_of_the_mean_size": 22.9, "mean_absolute_difference_in_changes_between_members_as_percent_of_their_mean_size": 28.9}, "r²SCAN+rVV10 against RPA+rSE": {"on_each_member's_sign": {"agree": 5, "disagree": 0}, "on_each_pair's_order": {"agree": 7, "disagree": 0, "too_close_to_tell": 3}, "mean_difference": -0.008, "mean_absolute_difference_as_percent_of_the_mean_size": 5.7, "mean_absolute_difference_in_changes_between_members_as_percent_of_their_mean_size": 25.7}, "rev-vdW-DF2 against RPA+rSE": {"on_each_member's_sign": {"agree": 5, "disagree": 0}, "on_each_pair's_order": {"agree": 7, "disagree": 0, "too_close_to_tell": 3}, "mean_difference": 0.116, "mean_absolute_difference_as_percent_of_the_mean_size": 15.9, "mean_absolute_difference_in_changes_between_members_as_percent_of_their_mean_size": 42.1}, "RPBE-D3 against RPA+rSE": {"on_each_member's_sign": {"agree": 5, "disagree": 0}, "on_each_pair's_order": {"agree": 7, "disagree": 0, "too_close_to_tell": 3}, "mean_difference": 0.102, "mean_absolute_difference_as_percent_of_the_mean_size": 18.8, "mean_absolute_difference_in_changes_between_members_as_percent_of_their_mean_size": 57.9}, "HSE06-D3 against RPA+rSE": {"on_each_member's_sign": {"agree": 5, "disagree": 0}, "on_each_pair's_order": {"agree": 7, "disagree": 0, "too_close_to_tell": 3}, "mean_difference": -0.152, "mean_absolute_difference_as_percent_of_the_mean_size": 19.5, "mean_absolute_difference_in_changes_between_members_as_percent_of_their_mean_size": 28.9}, "ωB97M-V against RPA+rSE": {"on_each_member's_sign": {"agree": 5, "disagree": 0}, "on_each_pair's_order": {"agree": 7, "disagree": 0, "too_close_to_tell": 3}, "mean_difference": -0.054, "mean_absolute_difference_as_percent_of_the_mean_size": 8.5, "mean_absolute_difference_in_changes_between_members_as_percent_of_their_mean_size": 20.4}}}]}